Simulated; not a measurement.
{"what": "One O atom of 5 eV hits bare Ru(0001), along the normal, as an ion from a plasma would", "aimed_at": "a point 0.1 Å from the highest Ru atom", "series": "Other records change one of the energy, the projectile, the angle, the aim and the surface.", "method": "Born–Oppenheimer dynamics on r²SCAN forces from plane-wave PAW DFT in VASP, at a cutoff of 400 eV, with the PAW files Ru_sv_GW and O_GW_new, the Γ point, Gaussian smearing of 0.2 eV and no dipole correction. Our script moved the atoms by velocity Verlet, with a varying time step. The slab was relaxed in r²SCAN, to forces of 0.02 eV/Å, and starts at rest, with no thermal or zero-point motion. The O arrives as a neutral atom with 5 eV far from the surface, and stands for an ion that has been neutralised on its way in. It starts 1.0 Å beyond a bond's length, without spin, which the metal would soon quench, and at the speed that gives the total energy of the spin-polarised atom far away. The atoms at the slab's back are on weak springs, with friction and a mass of at least 16 daltons, so that they take up the shock as a deep solid would. Atoms over 5.3 Å to the side of the first contact have a weaker friction, which takes up what would have spread sideways, unless the projectile has touched them or they're off their sites. Spin-polarised states are tried as atoms come loose, but only for H and for those with two or more unpaired electrons when free, and not always for fast ones, which can be taken out from 1 Å beyond a bond's length. If a trial's state is lower, and the atom or group that gains the moment is loose, that gets the difference back as motion, having been pulled back by too high a state. Otherwise the difference is lost. Whatever comes clear of the slab is taken out of the cell, and its energy is corrected for the rest of its way by calculating it and the slab apart. The run ends 60 fs after the last atom had 1 eV or was on its way out, or at a limit of time or steps. It goes on for up to 510 fs after the hardest collision while a halogen, or a projectile heavier than He, is driven in and most of the energy is potential, since it may then rebound. If a bond has changed, an atom other than H is over 2 Å from its place, or the slab has gained or lost an atom, it's then relaxed with its back held, which is a sudden quench. Any fall to another spin state that VASP made by itself, between trials, counts in the total's error.", "surface": "The slab was cut from the bulk crystal, with 5 atomic layers. The lowest 2 are held at the bulk's places. For this impact it was repeated sideways, to 2.33 times the area. The cell is Ru₁₄₀, over 176 Å², and 8.4 Å thick. Here only 28 atoms count as its back, and the rest are free.", "known_errors": "This is one trajectory, and no yield or mean. The first collision changes smoothly with the aim and the energy, but what leaves and what damage stays can change wholly with a shift of a few tenths of an Å, as a real surface's vibrations would bring. The surface is undamaged, where one under a plasma is soon disordered. The electrons stay in their ground state, so an ion's neutralisation energy and any heating of the electrons are left out. The usual cells' sizes and frictions were tested with the learned potential NEP89 and a ZBL repulsion, on 780 impacts of Ar at 25 to 75 eV on 13 surfaces, against cells of about 800 to 1,500 atoms, which for the amorphous ones were wider but no deeper. The projectile's fate was the same in 97%, and the energy that it kept differed by a mean 0.4% of the impact's. Where either cell lost an atom off its top, both lost as many in about 70%. The counts of broken bonds differed by 28% of their mean. This sort of impact hasn't been checked against measurements.", "doubts": ["Some of these results are doubtful; see the notes after them."], "depths": "Depths count down from the host's top, which is the highest atom of its own elements in the slab at rest, outside any loose molecule, and are negative above that. Bonds are judged by distance.", "first_atoms_near_the_line_of_flight_in_r²SCAN": [{"atom": "Ru", "depth_Å": 0.0, "off_the_line_by_Å": 0.1, "bonded_to": "9 Ru", "its_shortest_bond_Å": 2.57, "Bader_charge_e": -0.06}, {"atom": "Ru", "depth_Å": 2.05, "off_the_line_by_Å": 1.48, "bonded_to": "12 Ru", "its_shortest_bond_Å": 2.57, "Bader_charge_e": 0.07}, {"atom": "Ru", "depth_Å": 2.05, "off_the_line_by_Å": 1.54, "bonded_to": "12 Ru", "its_shortest_bond_Å": 2.57, "Bader_charge_e": 0.07}, {"atom": "Ru", "depth_Å": 2.05, "off_the_line_by_Å": 1.65, "bonded_to": "12 Ru", "its_shortest_bond_Å": 2.57, "Bader_charge_e": 0.07}], "the_hardest_collision": {"about": "The step with the greatest force on the projectile, before anything had left. Its potential energy counts from the slab at rest and the projectile far away, and is a single point in each method on r²SCAN's structures. ", "fs": 21.2, "depth_Å": -1.31, "nearest_atom": "Ru", "distance_Å": 1.29, "r²SCAN_force_eV_per_Å": 54.2, "the_projectile's_kinetic_energy_eV": 0.42, "potential_energy_eV": {"r²SCAN": 4.2, "r²SCAN+rVV10": 4.09, "PBEsol": 3.5, "RPBE": 4.77}, "the_methods'_spread": "1.27 eV, which is 25% of the impact's energy"}, "starting_structure": {"about": "36 atoms at and beneath the first contact, relaxed in r²SCAN. All places are in Cartesian Å, with x and y from the aim, and z from the host's top. The line of flight crosses x = y = 0 at z = 0.00.", "cell": [[9.343, -10.788, 0.0], [14.014, 2.697, 0.0], [0.0, 0.0, 22.4]], "atoms": ["Ru -0.09 -0.03 0.00", "Ru 2.24 1.31 0.00", "Ru 2.24 -1.38 0.00", "Ru -0.09 2.66 0.00", "Ru -0.09 -2.73 0.00", "Ru -2.43 1.31 0.00", "Ru -2.43 -1.38 0.00", "Ru 4.58 -0.03 0.00", "Ru 2.24 4.01 0.00", "Ru 2.24 -4.08 0.00", "Ru -2.43 4.01 0.00", "Ru -2.43 -4.08 0.00", "Ru -4.77 -0.03 0.00", "Ru 4.58 2.66 0.00", "Ru 4.58 -2.73 0.00", "Ru -0.09 5.36 0.00", "Ru -0.09 -5.43 0.00", "Ru 0.68 1.31 -2.05", "Ru 0.68 -1.38 -2.05", "Ru -1.65 -0.03 -2.05", "Ru 3.02 -0.03 -2.05", "Ru -1.65 2.66 -2.05", "Ru -1.65 -2.73 -2.05", "Ru 3.02 2.66 -2.05", "Ru 0.68 4.01 -2.05", "Ru 3.02 -2.73 -2.05", "Ru 0.68 -4.08 -2.05", "Ru -3.99 1.31 -2.05", "Ru -3.99 -1.38 -2.05", "Ru -0.09 -0.03 -4.20", "Ru 2.24 1.31 -4.20", "Ru 2.24 -1.38 -4.20", "Ru -0.09 2.66 -4.20", "Ru -0.09 -2.73 -4.20", "Ru -2.43 1.31 -4.20", "Ru -2.43 -1.38 -4.20"]}, "notes_on_the_results": {"doubts": ["At its start the potential energy was already 0.40 eV (8% of the impact's energy) above that of the slab and the projectile apart, as it lacked its spin."]}, "run_times": ["a relaxation in VASP, with no result: 5,925 s on 32 vCPUs (AMD EPYC).", "r²SCAN relaxation in VASP (140 atoms): 9,055 s on 32 vCPUs (Intel Xeon).", "single points of a free atom or molecule in VASP, in several spin states (r²SCAN) (1 atoms): 85 s on 16 vCPUs (AMD EPYC).", "a leg of a r²SCAN trajectory in VASP, 3 runs (141 atoms): 5,236 to 16,298 s each on 32 vCPUs (AMD EPYC).", "single points in VASP (r²SCAN, r²SCAN+rVV10, PBEsol, RPBE), 2 runs (140 to 141 atoms): 2,126 to 3,000 s each on 32 vCPUs (AMD EPYC).", "single points of a free atom or molecule in VASP, in several spin states (r²SCAN, r²SCAN+rVV10, PBEsol, RPBE) (1 atoms): 234 s on 16 vCPUs (AMD EPYC).", "r²SCAN single point in VASP, with Bader's charges by critic2 (140 atoms): 2,023 s on 32 vCPUs (AMD EPYC)."]}